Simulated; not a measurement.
{"formula": "KBeCmF6", "space_group": "P2_1/m", "property": "orbital make-up of the electronic states", "method": {"name": "r²SCAN, with Löwdin's projections of the states", "program": "our DFT code", "known_error": "In our tests on 61 crystals, our DFT code and VASP agreed within 0.05 eV on a centre and 1 point on a share nine times in ten, but another choice of orbitals often changes a share by 10 to 60% of itself, and typically moves a centre by 0.1 eV, or by 0.3 for an early metal's d and 0.7 for a metal's p."}, "notes": ["Our DFT code projects the states on free atoms' orbitals, made orthogonal by Löwdin's method, and our own script averages over energy, so counts and shares are approximate.", "A shell's centre is the mean energy of the middle 80% of its filled states, over all its element's atoms, and its marks are the means around their 10% and 90% points. Its count includes its share of the bonds, so a formally empty shell has one too.", "What a shell has below the lowest energy that is counted, as in the 2s bands of N, O and F, is left out, so its count can be short.", "Energies are from the valence-band top, and states are counted down to −12 eV, or −17 for K 3p. A shell may have gaps between its marks, so its centre is a mean and needn't be a level. Weight in a distant band can pull a mark far out, and the centre too.", "In reality the 5f states of Cm are much changed by spin–orbit coupling and by correlation, which are left out, so their figures are only a rough guide.", "The shares of the highest filled and the lowest empty state are means over any states that are degenerate with them. Those within 0.3 eV can differ, since a flatter band nearby can outweigh that state.", "The rest of the states lies in shells that aren't named, such as most elements' outer s, or in no orbital, as between the atoms. Most metals' empty p shells aren't projected on, so their neighbours' counts and shares take in part of that weight.", "The d shell of Cm is wide enough to take in part of the neighbours' states, so its weight in the filled states can be too high.", "The remaining notes are on the crystal's structure and ground state.", "Nearly all the compounds of Cm from which the hull is built are copies of like elements' compounds, so a missing competing phase is likelier than usual.", "The gap of a halide in r²SCAN is typically 25 to 35% too narrow, by our tests.", "With spin–orbit coupling a gap in r²SCAN is usually too narrow, so it needn't be nearer the real one than the gap without.", "r²SCAN can choose the wrong magnetic order, or give one to a crystal that really has none."], "structure": {"cell": {"a": 6.306, "b": 6.06, "c": 7.122, "beta": 112.41}, "sites": [["K", "2e", 0.0697, 0.25, 0.2093], ["Be", "2e", 0.7609, 0.25, 0.5275], ["Cm", "2e", 0.3838, 0.25, 0.818], ["F", "2e", 0.535, 0.25, 0.5616], ["F", "2e", 0.9707, 0.25, 0.733], ["F", "4f", 0.2253, 0.5458, 0.5983], ["F", "4f", 0.3093, 0.5026, 0.0383]], "relaxed_in": "r²SCAN", "starting_structure": "a guess, made by putting other elements into another crystal's structure, with its cell estimated from like compounds, by learned potentials and a fit to DFT's volumes"}, "values": {"filled_shells": {"K 3p": {"electrons_per_atom": 6.0, "centre_eV": -11.4, "lower_mark_eV": -11.4, "upper_mark_eV": -11.4}, "Cm 6d": {"electrons_per_atom": 0.9, "centre_eV": -4.14, "lower_mark_eV": -5.4, "upper_mark_eV": -3.0}, "Cm 5f": {"electrons_per_atom": 7.1, "centre_eV": -0.19, "lower_mark_eV": -1.5, "upper_mark_eV": 0.0}, "F 2p": {"electrons_per_atom": 5.6, "centre_eV": -3.46, "lower_mark_eV": -5.2, "upper_mark_eV": -2.5}}, "shares_within_0.3_eV_of_the_valence_band_top_percent": {"Cm 5f": 92, "F 2p": 7}, "shares_within_0.3_eV_of_the_conduction_band_bottom_percent": {"Cm 5f": 97, "F 2p": 1, "Cm 6d": 1, "the rest": 1}, "shares_of_the_highest_filled_state_percent": {"Cm 5f": 87, "F 2p": 11, "Cm 6d": 1}, "shares_of_the_lowest_empty_state_percent": {"Cm 5f": 97, "F 2p": 1, "Cm 6d": 1, "the rest": 1}}, "ground_state": {"method": "r²SCAN", "program": "our DFT code", "energy_above_hull_meV_per_atom": 1, "magnetic_order": "antiferromagnetic"}, "notes_on_the_results": {"notes": ["The highest energy at which K 3p holds most of the states is −11.34 eV, and the next band begins 5.45 eV above that."]}, "run_times": {"this_property": ["Our DFT code, r²SCAN single point with density of states (18 atoms, 80 k-points, 810-point k-mesh for the density of states, spin-polarised): 2.0 min on 16 vCPUs (Intel Xeon)."]}}